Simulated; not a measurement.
{"series": "Local modes of H_i–N_i in monoclinic HfO₂, by charge", "what_changes": "the charge", "about": "These values are gathered from the members' own records, and the series may have further members that aren't given here. A pair of members is compared in the methods that have both. The methods disagree on it if two put it in opposite orders, each by more than any stated margin, and it's otherwise too close to tell if one is within that margin. Signs are counted likewise. A percentage is null where the mean size is within the margin. Agreement between methods doesn't show that they're right.", "quantities": [{"quantity": "the harmonic wavenumber of the highest local vibrational mode of the defect's light atoms and their neighbours, in cm⁻¹", "methods_and_checks": ["Plane-wave PAW DFT in VASP, by finite displacements, in cells of 64 to 224 sites. Each method relaxes the defect itself, on one fixed lattice. A mode counts as local only outside the host's phonon bands, so a defect with none may still vibrate faster than one whose mode lies in a gap between them. Another method's value is for the mode that is highest in r²SCAN, though it may not be that method's own highest. It's r²SCAN's value times their ratio, which may be from a smaller cell or fewer k-points. A small v is a vacancy. For modes of H, r²SCAN passed a check against 43 measured lines, mostly stretches, in Si, Ge, III–V and II–VI compounds and oxides. Taking the anharmonic fundamental where one is given, it was 3.3% off on average and 12% at worst, and its changes between defects in one host were 15% off, with the right sign in all 61 that were over 3%. Ten of those stretches have only a harmonic value, which was 5% too high on average. With the same anharmonic shifts, HSE06 was about 4% off (mostly too high), PBEsol 6% (mostly too low) and RPBE 3%."], "members": [{"member": "0", "note": "In r²SCAN it lies 314% above the host's phonon bands. The light atom with the largest share is H (94%), which is nearest to N at 1.02 Å and Hf at 2.53 Å.", "r²SCAN": 3398.0, "HSE06": 3452.0, "PBEsol": 3231.0, "RPBE": 3340.0}, {"member": "+2", "note": "In r²SCAN it lies 295% above the host's phonon bands. The light atom with the largest share is H (93%), which is nearest to N at 1.03 Å and Hf at 2.38 Å. Its form may be metastable in r²SCAN.", "r²SCAN": 3244.0, "HSE06": 3317.0, "PBEsol": 3064.0, "RPBE": 3165.0}], "agreement": {"margin": 10.0, "all methods": {"on_each_member's_sign": {"agree": 2, "disagree": 0}, "on_each_pair's_order": {"agree": 1, "disagree": 0}}, "HSE06 against r²SCAN": {"on_each_member's_sign": {"agree": 2, "disagree": 0}, "on_each_pair's_order": {"agree": 1, "disagree": 0}, "mean_difference": 63.5, "mean_absolute_difference_as_percent_of_the_mean_size": 1.9, "mean_absolute_difference_in_changes_between_members_as_percent_of_their_mean_size": 12.3}, "PBEsol against r²SCAN": {"on_each_member's_sign": {"agree": 2, "disagree": 0}, "on_each_pair's_order": {"agree": 1, "disagree": 0}, "mean_difference": -174.0, "mean_absolute_difference_as_percent_of_the_mean_size": 5.2, "mean_absolute_difference_in_changes_between_members_as_percent_of_their_mean_size": 8.4}, "RPBE against r²SCAN": {"on_each_member's_sign": {"agree": 2, "disagree": 0}, "on_each_pair's_order": {"agree": 1, "disagree": 0}, "mean_difference": -68.5, "mean_absolute_difference_as_percent_of_the_mean_size": 2.1, "mean_absolute_difference_in_changes_between_members_as_percent_of_their_mean_size": 13.6}}}]}